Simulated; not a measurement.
{"series": "Adsorption of the chlorosilanes on Pt(111), with a quarter layer of O in fcc hollows (2×2)", "what_changes": "the number of Cl", "about": "These values are gathered from the members' own records, and the series may have further members that aren't given here. A pair of members is compared in the methods that have both. The methods disagree on it if two put it in opposite orders, each by more than any stated margin, and it's otherwise too close to tell if one is within that margin. Signs are counted likewise. A percentage is null where the mean size is within the margin. Agreement between methods doesn't show that they're right.", "quantities": [{"quantity": "adsorption energy, in eV", "methods_and_checks": ["Plane-wave PAW DFT, with one adsorbate in a periodic slab's cell. A learned potential proposed the poses, r²SCAN+rVV10 relaxed the best, and the other functionals took its lowest structure, which they relaxed again on metals and left as it was elsewhere, so another form may be lower in them. Each value is for the lowest structure found in which the adsorbate stays whole, counted from the clean slab and the free adsorbate, and is negative for binding. A member that reacted in every start, or in effect in its lowest structure, is missing. Reactions weren't searched for and no barrier was calculated, so a member with no remark on a lower product may be only metastable too. Members can also differ in their cell, as each one's coverage shows, and unlike surfaces in their slab's thickness and in how fully they're ended."], "members": [{"member": "SiH4", "note": "0.9 per nm²; no bond to the surface; the search also met a lower product of a reaction, at -3.95 eV in r²SCAN+rVV10; its class is unchecked against measurements", "r²SCAN+rVV10": -0.32, "rev-vdW-DF2": -0.25, "vdW-DF2": -0.35}, {"member": "SiH2Cl2", "note": "0.9 per nm²; H bonded to the surface's Pt at 1.80 Å; the search also met a lower product of a reaction, at -3.93 eV in r²SCAN+rVV10; its class is unchecked against measurements", "r²SCAN+rVV10": -0.73, "rev-vdW-DF2": -0.59, "vdW-DF2": -0.42}, {"member": "SiCl4", "note": "0.9 per nm²; Si bonded to the surface's O at 1.73 Å, with 2 Si–Cl bonds much stretched, with 1 Pt–O bond of the slab opened; the search also met a lower product of a reaction, at -1.81 eV in r²SCAN+rVV10; its class is unchecked against measurements; its own record has a doubt", "r²SCAN+rVV10": -0.7, "rev-vdW-DF2": -0.51}], "agreement": {"margin": 0.05, "all methods": {"on_each_member's_sign": {"agree": 3, "disagree": 0}, "on_each_pair's_order": {"agree": 2, "disagree": 0, "too_close_to_tell": 1}}, "rev-vdW-DF2 against r²SCAN+rVV10": {"on_each_member's_sign": {"agree": 3, "disagree": 0}, "on_each_pair's_order": {"agree": 2, "disagree": 0, "too_close_to_tell": 1}, "mean_difference": 0.133, "mean_absolute_difference_as_percent_of_the_mean_size": 22.9, "mean_absolute_difference_in_changes_between_members_as_percent_of_their_mean_size": 29.3}, "vdW-DF2 against r²SCAN+rVV10": {"on_each_member's_sign": {"agree": 2, "disagree": 0}, "on_each_pair's_order": {"agree": 1, "disagree": 0}, "mean_difference": 0.14, "mean_absolute_difference_as_percent_of_the_mean_size": 32.4, "mean_absolute_difference_in_changes_between_members_as_percent_of_their_mean_size": 82.9}}}]}